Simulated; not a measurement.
{"formula": "AlCm3S6", "space_group": "Cmc2_1", "property": "effective masses", "method": {"name": "r²SCAN without spin–orbit coupling or phonons, as the bare bands' conductivity masses, averaged over each edge's carriers at 300 K", "program": "The DFT code and BoltzTraP2 26.3.1", "known_error": "We have no test on magnets or on f bands, whose masses depend strongly on the functional."}, "notes": ["A carrier's mass is the harmonic mean over directions.", "The distance to the next band is the least at one k-point, among the states within 0.1 eV of the edge.", "The moments are held in their order, which a real crystal may have lost at 300 K. Another order, even of nearly the same energy, can halve or double a heavy mass.", "In reality an actinide's 5f bands are much changed by spin–orbit coupling and by correlation, which are left out, so the figures for any edge that is made of them are only a rough guide.", "The remaining notes are on the crystal's structure and ground state.", "Nearly all the compounds of Cm from which the hull is built are copies of like elements' compounds, so a missing competing phase is likelier than usual.", "The gap in r²SCAN is typically 20 to 30% too narrow, by our tests.", "r²SCAN can choose the wrong magnetic order, or give one to a crystal that really has none."], "structure": {"cell": {"a": 10.878, "b": 13.503, "c": 6.552}, "sites": [["Al", "4a", 0, 0.199, 0], ["Cm", "4a", 0, 0.399, 0.3769], ["Cm", "8b", 0.1845, 0.1008, 0.4581], ["S", "4a", 0, 0.0427, 0.1331], ["S", "4a", 0, 0.217, 0.6586], ["S", "8b", 0.1623, 0.2642, 0.1661], ["S", "8b", 0.1619, 0.4735, 0.6678]], "relaxed_in": "r²SCAN", "starting_structure": "a guess, made by putting other elements into another crystal's structure, with its cell estimated from like compounds, by learned potentials and a fit to DFT's volumes"}, "values": {"electron_mass_mₑ": 2.1, "electron_masses_by_direction_mₑ": {"along a": 0.76, "along c": 11, "along b": 19}, "electron_density_of_states_mass_mₑ": 3.4, "effective_density_of_conduction_states_at_300_K_per_cm3": 1.6e+20, "distance_to_the_next_conduction_band_of_its_spin_eV": 0.0, "hole_mass_mₑ": 1.7, "hole_masses_by_direction_mₑ": {"along c": 0.65, "along a": 5.9, "along b": 15}, "hole_density_of_states_mass_mₑ": 2.6, "effective_density_of_valence_states_at_300_K_per_cm3": 1.1e+20, "distance_to_the_next_valence_band_of_its_spin_eV": 0.0}, "ground_state": {"method": "r²SCAN", "program": "dft", "energy_above_hull_meV_per_atom": 0, "magnetic_order": "antiferromagnetic"}, "notes_on_the_results": {"notes": ["The magnetic cell is twice as large as the crystal's primitive cell. That folds the bands, so the next band can be the same one, brought from another wavevector."]}, "run_times": {"this_property": ["r²SCAN single point with band energies, 9 runs (40 atoms, 48 k-points, spin-polarised): from 2.5 min (bands at 6 k-points) to 37 min (bands at 160 k-points) on 16 vCPUs, summing to 2.7 h.", "BoltzTraP2, band interpolation and Boltzmann transport (40 atoms, 44 bands, 351 irreducible k-points): 12 s on 4 vCPUs (AMD EPYC).", "Together these used 44 vCPU-hours."]}}